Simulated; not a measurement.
{"material": "P6/mmm MgB₂(10-11) on F-43m SiC(110)", "family": "metals on semiconductors and insulators", "design": {"substrate": "SiC", "film": "MgB2", "fit": 1}, "method": "One abrupt interface between two stoichiometric slabs in vacuum, at 0 K, with the film strained to the substrate. Indices are on the axes of each space group's standard setting. Each crystal was relaxed beforehand in r²SCAN+rVV10 in VASP. The learned potential PET-MAD ranked its faces and endings, and with D3 chose the arrangement, and but for magnetic metals and some other magnets set the film's thinning and inner displacements and each slab's far face, which DFT holds as they are. r²SCAN+rVV10 in our DFT code (PAW, 480 eV, dipole correction) relaxed up to 6 Å on each side of the interface, and the same atoms of each slab alone, for up to three pairs of endings. The values are those of the pair with the highest work of separation less the cost of its two cuts, which is the potential's less what the bare slabs gain in DFT. Band edges are those of the unstrained bulk crystals in HSE06, plus any spin–orbit shift from r²SCAN in VASP, lined up by the atoms' potentials in each slab's middle, and followed to the interface along any field there.", "check_against_measurements": {"summary": "The barriers were compared with published measurements on 249 pairs, whatever face was measured and with a pair's two barriers related by its measured gap, and were 0.45 eV off for electrons and 0.53 for holes (root mean square), with the largest misses on wide gaps. Their differences between two substrates under one metal beat predicting none, though for electrons only narrowly without the gaps of over 5 eV, but those between two metals on one substrate didn't: they were 0.44 eV off against 0.38, though 70% of those measured at 0.2 eV or more had the right sign. The works were compared with those of 62 pairs, mostly from liquid drops on ceramics or glass and then raised by 28% (the median by which the solid metals' calculated surface energies exceed their liquids' measured surface tensions), and were 0.76 J/m² too high on average, most of all on nitrides, SiC and diamond, and their differences were worse than predicting none (1.04 against 0.54 J/m²). The dipole is unchecked. Where two metals' barriers were calculated to differ by 0.65 eV or more, the measured difference was typically a third of that, so a ranking of metals is the calculation's, and may not hold in real contacts. The 25 electron barriers that were calculated at 0.6 eV or less, with 1.5 eV or more for holes, were 0.5 eV too low on average. About a fifth of the library was added after this comparison: most of its magnets, ordered alloys and semimetals, every crystal of over 24 atoms, and those with Pr, Nd or a noble gas. Eleven electron barriers with those metals, seven of them Cr's, were then 0.77 eV off, or 0.43 without Cr on BN, which was 2.2 eV too low. Three more were stopped unfinished.", "properties": {"electron barrier": {"bar": "missed, with an error in a change of substrate of 0.63 eV, against a bar of 0.40 and 1.31 for predicting no change", "least_change_taken_as_resolved": "0.65 eV"}, "hole barrier": {"bar": "missed, with an error in a change of substrate of 0.80 eV, against a bar of 0.40 and 1.71 for predicting no change", "least_change_taken_as_resolved": "0.8 eV"}}, "failed": {"a barrier's change between two metals on one substrate": "an error of 0.44 eV, against a bar of 0.40 and 0.38 for predicting no change", "work of separation": "an error in a change of 1.04 J/m², against a bar of 0.45 and 0.54 for predicting no change"}}, "known_limit": "Against measurements of liquid metals on crystals with a gap, this method's works of separation did worse than predicting no change. They are those of ideal, clean faces, and can be many times the measured ones, above all on diamond, SiC and nitrides. Our DFT code often warns that a k-mesh, which is shifted off Γ, lacks the crystal's symmetry. For 107 bulk crystals with that warning, the HSE06 gaps were within 0.1 eV of VASP's. Its effect on the slabs is untested.", "warnings": ["Nothing tests how far the two crystals would react in time, or whether this interface could be grown. Other faces, endings or oxygen contents can give very different values."], "caution": "Some of these results are doubtful; see the notes after them.", "substrate": {"formula": "SiC", "space_group": "F-43m", "lattice_lengths_A": [4.35, 4.35, 4.35], "face": "(110)", "cells_in_the_ending": 1, "outer_planes_before_relaxing": "SiC, SiC at 1.5 Å", "on_the_relaxed_bare_face": "each element's outermost atom lies at a depth of 0.0 Å for C and 0.2 Å for Si", "hse06_gap_eV": 2.22, "r2scan_rvv10_gap_without_spin_orbit_coupling_eV": 1.68, "spin_orbit_coupling_included": false, "bare_ionisation_energy_eV": 6.72, "bare_electron_affinity_eV": 4.5}, "film": {"formula": "MgB2", "space_group": "P6/mmm", "lattice_lengths_A": [3.068, 3.068, 3.491], "face": "(10-11)", "cells_in_the_ending": 1, "outer_planes_before_relaxing": "B, Mg at 0.4 Å, B at 0.7 Å, B at 2.1 Å", "on_the_relaxed_bare_face": "each element's outermost atom lies at a depth of 0.0 Å for B and 0.2 Å for Mg", "note": "The lattice lengths are the unstrained crystal's, and the bare levels the strained film's.", "bare_work_function_eV": 3.6}, "fit": "4 cells of MgB₂(10-11) on 4 of SiC(110), with [1-210] along [1-10], in 53.5 Å² and 168 atoms; the film is strained by +0.3% and −0.8% in the plane and +0.3% along its normal", "values": {"electron_barrier_eV": -0.05, "hole_barrier_eV": 2.28, "work_of_separation_J_per_m2": 2.83, "shortest_distance_across_A": 1.75, "interface_dipole_eV": -0.84}, "standard_errors": {"electron_barrier_eV": 0.2, "hole_barrier_eV": 0.2, "interface_dipole_eV": 0.2}, "definitions": {"electron_barrier_eV": "The substrate's conduction edge less the Fermi level.", "hole_barrier_eV": "The Fermi level less the substrate's valence edge.", "work_of_separation_J_per_m2": "The energy to part the interface into two relaxed slabs, with the film still strained.", "shortest_distance_across_A": "The shortest distance between an atom of the substrate and one of the film.", "interface_dipole_eV": "How far joining raises the film's levels against the substrate's, from where a common vacuum level puts them.", "standard_errors": "Rough allowances for tied endings, a field in a slab, charge in r²SCAN's bands or a semimetal's gap on the k-mesh. They aren't statistical, and leave out the method's own error."}, "search": ["the learned potential PET-MAD, with D3's dispersion, relaxed 32 placings, and has a work of separation of 3.20 J/m² for this one", "SiC ends, before relaxing and in one cell of its face, in SiC, SiC at 1.5 Å", "MgB₂ ends, before relaxing and in one cell of its face, in B, Mg at 0.4 Å, B at 0.7 Å, B at 2.1 Å"], "other_endings": [], "bonding": "shortest distance across 1.75 Å (B–C, the film's atom first); contacts within 1.17 times their covalent radii and 0.7 Å of both atoms' shortest: B–C 7.5 per nm² at 1.75 Å, B–Si 14.9 per nm² at 2.01–2.27 Å, Mg–C 7.5 per nm² at 2.40 Å", "structure": {"cell_A": [[6.152, 0.0, 0.0], [0.0, 8.701, 0.0], [0.0, 0.0, 43.2]], "symbols": "Si C Si C Si C Si C Si C Si C Si C Si C Si C Si C Si C Si C Si C Si C Si C Si C Si C Si C Si C Si C Si C Si C Si C Si C Si C Si C Si C Si C Si C Si C Si C Si C Si C Si C Si C Si C Si C Si C Si C Si C Si C Si C Si C Si C Si C Si C Si C Si C B Mg B B Mg B B Mg B B Mg B B Mg B B Mg B B Mg B B Mg B B Mg B B Mg B B Mg B B Mg B B Mg B B Mg B B Mg B B Mg B B Mg B B Mg B B Mg B B Mg B B Mg B B Mg B B Mg B B Mg B", "substrate_atoms": 96, "positions_from_the_learned_potential_A": [[1.53, 1.95, 7.18], [6.15, 1.13, 6.95], [6.15, 0.0, 8.41], [1.54, 3.29, 8.45], [1.54, 2.17, 10.02], [6.15, 1.08, 10.0], [6.15, 0.0, 11.54], [1.54, 3.27, 11.54], [1.54, 2.18, 13.08], [0.0, 1.09, 13.08], [0.0, 0.0, 14.61], [1.54, 3.26, 14.61], [1.54, 2.18, 16.15], [0.0, 1.09, 16.15], [0.0, 0.0, 17.69], [1.54, 3.26, 17.69], [1.54, 2.18, 19.22], [6.15, 1.09, 19.23], [0.01, 0.0, 20.74], [1.53, 3.27, 20.77], [1.58, 2.18, 22.29], [0.02, 1.11, 22.28], [6.0, 8.66, 23.7], [1.67, 3.26, 23.8], [1.53, 6.3, 7.18], [6.15, 5.48, 6.95], [6.15, 4.35, 8.41], [1.54, 7.64, 8.45], [1.54, 6.52, 10.02], [6.15, 5.43, 10.0], [6.15, 4.35, 11.54], [1.54, 7.62, 11.54], [1.54, 6.53, 13.08], [0.0, 5.44, 13.08], [0.0, 4.35, 14.61], [1.54, 7.61, 14.61], [1.54, 6.53, 16.15], [0.0, 5.44, 16.15], [0.0, 4.35, 17.69], [1.54, 7.61, 17.69], [1.54, 6.53, 19.22], [0.0, 5.44, 19.23], [6.14, 4.35, 20.74], [1.55, 7.62, 20.77], [1.5, 6.53, 22.3], [6.13, 5.46, 22.29], [0.15, 4.31, 23.7], [1.41, 7.61, 23.8], [4.61, 1.95, 7.18], [3.07, 1.13, 6.95], [3.08, 0.0, 8.41], [4.61, 3.29, 8.45], [4.61, 2.17, 10.02], [3.07, 1.08, 10.0], [3.08, 0.0, 11.54], [4.61, 3.27, 11.54], [4.61, 2.18, 13.08], [3.08, 1.09, 13.08], [3.08, 0.0, 14.61], [4.61, 3.26, 14.61], [4.61, 2.18, 16.15], [3.08, 1.09, 16.15], [3.08, 0.0, 17.69], [4.61, 3.26, 17.69], [4.61, 2.18, 19.22], [3.07, 1.09, 19.23], [3.09, 8.7, 20.74], [4.61, 3.27, 20.77], [4.66, 2.17, 22.29], [3.1, 1.11, 22.28], [2.93, 8.66, 23.7], [4.75, 3.26, 23.8], [4.61, 6.3, 7.18], [3.07, 5.48, 6.95], [3.08, 4.35, 8.41], [4.61, 7.64, 8.45], [4.61, 6.52, 10.02], [3.07, 5.43, 10.0], [3.08, 4.35, 11.54], [4.61, 7.62, 11.54], [4.61, 6.53, 13.08], [3.08, 5.44, 13.08], [3.08, 4.35, 14.61], [4.61, 7.61, 14.61], [4.61, 6.53, 16.15], [3.08, 5.44, 16.15], [3.08, 4.35, 17.69], [4.61, 7.61, 17.69], [4.62, 6.53, 19.22], [3.08, 5.44, 19.23], [3.07, 4.35, 20.74], [4.62, 7.62, 20.77], [4.57, 6.53, 22.3], [3.06, 5.46, 22.29], [3.23, 4.31, 23.7], [4.49, 7.61, 23.8], [0.77, 7.98, 36.25], [5.38, 1.24, 36.13], [5.38, 7.53, 35.92], [5.38, 6.46, 34.34], [0.77, 8.42, 33.9], [5.38, 1.64, 33.65], [5.38, 0.59, 32.22], [5.38, 6.84, 31.85], [0.77, 0.05, 31.52], [0.77, 7.69, 30.11], [5.4, 0.9, 29.78], [5.36, 7.16, 29.41], [0.84, 1.74, 28.02], [0.79, 8.0, 27.73], [5.49, 1.24, 27.31], [5.55, 0.19, 25.88], [0.84, 2.04, 25.64], [0.99, 8.31, 25.31], [2.31, 3.62, 36.25], [0.77, 5.59, 36.13], [0.77, 3.18, 35.92], [0.77, 2.11, 34.34], [2.31, 4.07, 33.9], [0.77, 5.99, 33.65], [0.77, 4.94, 32.22], [0.77, 2.49, 31.85], [2.31, 4.41, 31.52], [2.31, 3.34, 30.11], [0.75, 5.25, 29.78], [0.79, 2.8, 29.41], [2.24, 6.09, 28.02], [2.28, 3.65, 27.72], [0.66, 5.59, 27.31], [0.61, 4.54, 25.88], [2.24, 6.39, 25.64], [2.09, 3.96, 25.31], [3.85, 7.98, 36.25], [2.3, 1.24, 36.13], [2.31, 7.53, 35.92], [2.31, 6.46, 34.34], [3.84, 8.42, 33.9], [2.31, 1.64, 33.65], [2.31, 0.59, 32.22], [2.31, 6.84, 31.85], [3.85, 0.05, 31.52], [3.85, 7.69, 30.11], [2.33, 0.9, 29.78], [2.29, 7.16, 29.41], [3.91, 1.74, 28.02], [3.87, 8.0, 27.73], [2.42, 1.24, 27.31], [2.47, 0.19, 25.88], [3.92, 2.04, 25.64], [4.07, 8.31, 25.31], [5.38, 3.62, 36.25], [3.84, 5.59, 36.13], [3.85, 3.18, 35.92], [3.85, 2.11, 34.34], [5.38, 4.07, 33.9], [3.85, 5.99, 33.65], [3.85, 4.94, 32.22], [3.84, 2.49, 31.85], [5.38, 4.41, 31.52], [5.38, 3.34, 30.11], [3.82, 5.25, 29.78], [3.87, 2.8, 29.41], [5.31, 6.09, 28.02], [5.36, 3.65, 27.72], [3.74, 5.59, 27.31], [3.68, 4.54, 25.88], [5.31, 6.39, 25.64], [5.16, 3.96, 25.31]], "relaxed_positions_A": [[1.53, 1.95, 7.18], [6.15, 1.13, 6.95], [6.15, 0.0, 8.41], [1.54, 3.29, 8.45], [1.54, 2.17, 10.02], [6.15, 1.08, 10.0], [6.15, 0.0, 11.54], [1.54, 3.27, 11.54], [1.54, 2.18, 13.08], [0.0, 1.09, 13.08], [0.0, 0.0, 14.61], [1.54, 3.26, 14.61], [1.54, 2.18, 16.15], [0.0, 1.09, 16.15], [0.0, 0.0, 17.69], [1.54, 3.26, 17.69], [1.53, 2.18, 19.23], [6.15, 1.09, 19.23], [0.01, -0.0, 20.75], [1.53, 3.26, 20.77], [1.59, 2.17, 22.32], [0.03, 1.11, 22.28], [5.99, 8.67, 23.73], [1.68, 3.26, 23.8], [1.53, 6.3, 7.18], [6.15, 5.48, 6.95], [6.15, 4.35, 8.41], [1.54, 7.64, 8.45], [1.54, 6.52, 10.02], [6.15, 5.43, 10.0], [6.15, 4.35, 11.54], [1.54, 7.62, 11.54], [1.54, 6.53, 13.08], [0.0, 5.44, 13.08], [0.0, 4.35, 14.61], [1.54, 7.61, 14.61], [1.54, 6.53, 16.15], [0.0, 5.44, 16.15], [0.0, 4.35, 17.69], [1.54, 7.61, 17.69], [1.54, 6.53, 19.23], [0.0, 5.44, 19.23], [6.14, 4.35, 20.75], [1.55, 7.61, 20.77], [1.49, 6.52, 22.32], [6.13, 5.46, 22.28], [0.16, 4.32, 23.73], [1.4, 7.61, 23.8], [4.61, 1.95, 7.18], [3.07, 1.13, 6.95], [3.08, 0.0, 8.41], [4.61, 3.29, 8.45], [4.61, 2.17, 10.02], [3.07, 1.08, 10.0], [3.08, 0.0, 11.54], [4.61, 3.27, 11.54], [4.61, 2.18, 13.08], [3.08, 1.09, 13.08], [3.08, 0.0, 14.61], [4.61, 3.26, 14.61], [4.61, 2.18, 16.15], [3.08, 1.09, 16.15], [3.08, 0.0, 17.69], [4.61, 3.26, 17.69], [4.61, 2.18, 19.23], [3.08, 1.09, 19.23], [3.09, 8.7, 20.75], [4.6, 3.26, 20.77], [4.67, 2.17, 22.32], [3.1, 1.11, 22.28], [2.91, 8.67, 23.73], [4.75, 3.26, 23.8], [4.61, 6.3, 7.18], [3.07, 5.48, 6.95], [3.08, 4.35, 8.41], [4.61, 7.64, 8.45], [4.61, 6.52, 10.02], [3.07, 5.43, 10.0], [3.08, 4.35, 11.54], [4.61, 7.62, 11.54], [4.61, 6.53, 13.08], [3.08, 5.44, 13.08], [3.08, 4.35, 14.61], [4.61, 7.61, 14.61], [4.61, 6.53, 16.15], [3.08, 5.44, 16.15], [3.08, 4.35, 17.69], [4.61, 7.61, 17.69], [4.62, 6.53, 19.23], [3.08, 5.44, 19.23], [3.06, 4.35, 20.75], [4.62, 7.61, 20.77], [4.56, 6.53, 22.32], [3.05, 5.46, 22.28], [3.24, 4.32, 23.73], [4.48, 7.61, 23.8], [0.77, 8.0, 36.39], [5.38, 1.27, 36.26], [5.38, 7.55, 36.05], [5.38, 6.49, 34.47], [0.77, 8.45, 34.03], [5.38, 1.67, 33.79], [5.38, 0.62, 32.35], [5.38, 6.87, 31.99], [0.77, 0.08, 31.66], [0.77, 7.72, 30.24], [5.4, 0.93, 29.89], [5.36, 7.18, 29.52], [0.84, 1.78, 28.1], [0.77, 8.03, 27.83], [5.49, 1.27, 27.37], [5.53, 0.21, 25.94], [0.84, 2.07, 25.71], [0.98, 8.34, 25.34], [2.31, 3.65, 36.39], [0.77, 5.62, 36.26], [0.77, 3.2, 36.05], [0.77, 2.14, 34.47], [2.31, 4.09, 34.03], [0.77, 6.02, 33.79], [0.77, 4.97, 32.35], [0.77, 2.52, 31.99], [2.31, 4.43, 31.66], [2.31, 3.37, 30.24], [0.75, 5.28, 29.89], [0.79, 2.83, 29.52], [2.24, 6.13, 28.1], [2.31, 3.68, 27.83], [0.66, 5.62, 27.37], [0.62, 4.56, 25.94], [2.23, 6.42, 25.71], [2.09, 3.99, 25.34], [3.85, 8.0, 36.39], [2.3, 1.27, 36.26], [2.31, 7.55, 36.05], [2.31, 6.49, 34.47], [3.84, 8.45, 34.03], [2.31, 1.67, 33.79], [2.31, 0.62, 32.35], [2.31, 6.87, 31.99], [3.85, 0.08, 31.66], [3.85, 7.72, 30.24], [2.33, 0.93, 29.89], [2.28, 7.18, 29.52], [3.91, 1.78, 28.1], [3.85, 8.03, 27.83], [2.41, 1.27, 27.37], [2.46, 0.21, 25.94], [3.92, 2.07, 25.71], [4.06, 8.34, 25.34], [5.38, 3.65, 36.39], [3.84, 5.62, 36.26], [3.85, 3.2, 36.05], [3.85, 2.14, 34.47], [5.38, 4.09, 34.03], [3.85, 6.02, 33.79], [3.85, 4.97, 32.35], [3.84, 2.52, 31.99], [5.38, 4.43, 31.66], [5.38, 3.37, 30.24], [3.83, 5.28, 29.89], [3.87, 2.83, 29.52], [5.32, 6.13, 28.1], [5.38, 3.68, 27.83], [3.74, 5.62, 27.37], [3.69, 4.56, 25.94], [5.31, 6.42, 25.71], [5.17, 3.99, 25.34]], "largest_force_eV_per_A": 0.039}, "notes_on_the_results": {"warnings": ["Alone, the slab of SiC has states deep in its gap, as a face that isn't fully reconstructed does. Its bare levels, the dipole and the work may therefore be far from a real surface's, and so may the line-up where the crystals hardly bond.", "The Fermi level has reached r²SCAN's own conduction band, whose carriers hold it back, so the barriers are less sure. The edges are read just behind the relaxed atoms.", "A negative barrier's size isn't reliable, since the edges were corrected after the charge had settled, and the k-mesh misses the band's extremum. It means that there is little or no barrier, and that the other is about the gap."]}, "run_times": ["structure search with the learned potential PET-MAD and D3 (168 atoms): 338 s on 16 vCPUs (AMD EPYC).", "r²SCAN+rVV10 potentials and edges of a bulk crystal in our DFT code (2 atoms): 6 s on 16 vCPUs (Intel Xeon).", "HSE06 band edges of a bulk crystal in our DFT code (2 atoms): 8 s on 16 vCPUs (Intel Xeon).", "r²SCAN+rVV10 relaxation of a slab in our DFT code, 3 runs (72 to 168 atoms): 61 to 269 s each on 16 vCPUs (AMD EPYC, Intel Xeon).", "r²SCAN+rVV10 single point of a slab in our DFT code, 3 runs (72 to 168 atoms): 72 to 326 s each on 16 vCPUs (Intel Xeon)."]}